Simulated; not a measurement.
{"formula": "Ba8Si6Bi", "space_group": "Pbcn", "property": "magnetic ground state among collinear orders", "method": {"name": "r²SCAN", "program": "dft", "known_error": "On metals with no moment on V to Ni or in an f shell in our tests, it told rightly whether a magnet has a net moment or is an antiferromagnet in 4 of 7, gave moments to 7 of 18 that have no magnetic order, and made weak magnets' moments several times too large. Its competing phases and elements may have used any of our builds. Put on one zero, their energies agreed within 0.13 meV per atom in nine of ten, but about one magnetic run in fifty ended in another state."}, "notes": ["The moments are spins alone, and a site's is that within a sphere whose radius is about 0.4 of its atom's shortest bond.", "A label such as Ba2 counts that element's sites, in the structure's order.", "The values with spin–orbit coupling rest on a further run, with no atom moved and the spins started along c. All the others leave it out.", "The polarisation is averaged over about 0.1 eV."], "caution": "Some of these results are doubtful; see the notes after them.", "structure": {"cell": {"a": 8.857, "b": 8.822, "c": 27.092}, "sites": [["Ba", "8d", 0.0549, 0.1811, 0.0841], ["Ba", "8d", 0.17, 0.1338, 0.676], ["Ba", "8d", 0.1836, 0.4964, 0.3127], ["Ba", "8d", 0.2116, 0.4946, 0.477], ["Si", "8d", 0.06, 0.2089, 0.5457], ["Si", "8d", 0.0699, 0.4221, 0.6012], ["Si", "8d", 0.129, 0.2303, 0.892], ["Bi", "4c", 0, 0.1812, 0.25]], "relaxed_in": "r²SCAN", "starting_structure": "a guess, made by putting other elements into another crystal's structure, and relaxing or resizing it with learned potentials"}, "values": {"magnetic_order": "ferromagnetic", "kind_of_order_is_decided_in_this_method": false, "net_moment_μB_per_formula_unit": 0.98, "magnetisation_T": 0.022, "site_moments_μB": {"Ba2": 0.04, "Ba3": 0.04}, "spin_polarisation_at_fermi_level_percent": 53, "whole_band_gap_of_the_insulating_spin_eV": 0.48, "with_spin_orbit": {"net_spin_moment_μB_per_formula_unit": 0.98}, "without_it_on_the_same_k_points": {"net_spin_moment_μB_per_formula_unit": 0.98}, "list_of_orders": [{"order": "parallel spins", "energy_meV_per_magnetic_atom": 0}, {"order": "no moments", "energy_meV_per_magnetic_atom": 43}]}, "ground_state": {"method": "r²SCAN", "program": "dft", "energy_above_hull_meV_per_atom": 3}, "notes_on_the_results": {"notes": ["By their coarse meshes of k-points, the list's energies can be several meV off.", "The magnetic order is undecided, since a rougher run with opposed spins, which are slight within the atomic spheres, ended near or below parallel spins and wasn't followed up. The values are for the lowest of the other states. DFT often gives a metal weak moments that the real one lacks, so this one's may not be real.", "No state is clearly lower than this one, of those found from ten collinear starts. The list's distances and energies, per magnetic atom, are from rougher runs with fewer k-points, on the structure relaxed from parallel spins. With the two compared states relaxed and with the full k-points, the best other state lies 38 meV per magnetic atom higher. Most of the moment lies outside the spheres of the atoms that count as magnetic, so these energies aren't couplings between those atoms' spins. One rougher run, whose opposed spins are slight within the atomic spheres, ended 1.7 meV per magnetic atom above parallel spins, and isn't counted among the other states. So parallel spins may lead by less or not at all. The atoms that count as magnetic here are half of the Ba.", "It is a half-metal, with its gap in the minority spin. The polarisation's average reaches an edge of that gap, so the polarisation isn't a half-metal's 100% in the other spin, and the crystal may only be near one."]}}